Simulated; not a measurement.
{"formula": "RaSrAl4O8", "space_group": "Imm2", "property": "effective masses", "method": {"name": "r²SCAN without spin–orbit coupling or phonons, as the bare bands' conductivity masses, averaged over each edge's carriers at 300 K", "program": "The DFT code and BoltzTraP2 26.3.1"}, "notes": ["A carrier's mass is the harmonic mean over directions.", "The distance to the next band is the least at one k-point, among the states within 0.1 eV of the edge.", "Values are capped at 50 mₑ. A heavier mass is only rough, and the interpolation's noise can make it far too light.", "Coordinates of k are in the reciprocal axes of the conventional cell.", "The remaining notes are on the crystal's structure and ground state.", "Nearly all the compounds of Ra from which the hull is built are copies of like elements' compounds, so a missing competing phase is likelier than usual.", "The gap in r²SCAN is typically 20 to 30% too narrow, by our tests."], "caution": "Some of these results are doubtful; see the notes after them.", "structure": {"cell": {"a": 8.423, "b": 9.19, "c": 5.089}, "sites": [["Ra", "2a", 0, 0, 0], ["Sr", "2b", 0, 0.5, 0.4458], ["Al", "8e", 0.2013, 0.3327, 0.9634], ["O", "4c", 0.2173, 0, 0.5655], ["O", "4d", 0, 0.329, 0.05], ["O", "8e", 0.2141, 0.3194, 0.6187]], "relaxed_in": "r²SCAN", "starting_structure": "a guess, made by putting other elements into another crystal's structure, with its cell estimated from like compounds, by learned potentials and a fit to DFT's volumes"}, "values": {"electron_mass_mₑ": 0.4, "electron_masses_by_direction_mₑ": {"along c": 0.39, "along b": 0.39, "along a": 0.42}, "electron_density_of_states_mass_mₑ": 0.39, "effective_density_of_conduction_states_at_300_K_per_cm3": 6.2e+18, "conduction_bottom_at": "Γ", "distance_to_the_next_conduction_band_eV": 2.56, "hole_mass_mₑ": 5.9, "hole_masses_by_direction_mₑ": {"along c": 2.4, "along a": 13, "along b": "over 50"}, "hole_density_of_states_mass_mₑ": 11, "effective_density_of_valence_states_at_300_K_per_cm3": 8.6e+20, "valence_top_at": "near k = (0, 0, 0.48)", "distance_to_the_next_valence_band_eV": 0.03}, "ground_state": {"method": "r²SCAN", "program": "dft", "energy_above_hull_meV_per_atom": 0, "magnetic_order": "none"}, "notes_on_the_results": {"notes": ["Holes, whose edge lies at a point near k = (0, 0, 0.48): 2.38 mₑ along c, 13.1 along a and 110 along b, with a harmonic mean of 5.94. Their density-of-states mass, with all bands and valleys, is 10.6 mₑ. At the edge's own wavevector, the next band lies 0.19 eV lower. Among the states within 0.1 eV of the edge, that vertical distance falls to about 0.03 eV."], "on_the_method": {"known_error": "We have no test on bands as narrow as its holes', whose masses depend strongly on the functional, and whose real carriers often hop as small polarons, while in our tests the electrons' masses of 12 semiconductors were 8% off HSE06's."}}, "run_times": {"this_property": ["r²SCAN single point with band energies, 3 runs (14 atoms, 45 k-points): from 13 s (bands at 1 k-point) to 32 s (bands at 54 k-points) on 4 vCPUs (Intel Xeon), summing to 68 s.", "r²SCAN single point with band energies, 4 runs (14 atoms, 45 k-points): from 18 s (bands at 94 k-points) to 46 s (bands at 320 k-points) on 16 vCPUs (Intel Xeon), summing to 2.2 min.", "BoltzTraP2, band interpolation and Boltzmann transport (14 atoms, 5 bands, 370 irreducible k-points): 16 s on 4 vCPUs (AMD EPYC).", "Together these used 40 vCPU-minutes."]}}